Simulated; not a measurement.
{"formula": "Gd6IrO12", "space_group": "R-3", "property": "a calculation that gave no result", "of": {"calculation": "the electrons' response", "settings": {"functional": "hse06"}}, "method": {"name": "the electrons' response in HSE06, for the crystal as relaxed in r²SCAN", "program": "dft"}, "notes": ["The remaining notes are on the crystal's structure and ground state.", "With spin–orbit coupling a gap in r²SCAN is usually too narrow, so it needn't be nearer the real one than the gap without.", "The magnetic orders were compared without spin–orbit coupling, which is strong on Ir, and can change which is lowest.", "r²SCAN can choose the wrong magnetic order, or give one to a crystal that really has none."], "caution": "The crystal's structure or ground state is in some doubt; see the notes after the results.", "structure": {"cell": {"a": 9.893, "c": 9.457}, "sites": [["Gd", "18f", 0.0447, 0.2558, 0.6451], ["Ir", "3a", 0, 0, 0], ["O", "18f", 0.0345, 0.2247, 0.4019], ["O", "18f", 0.0418, 0.1839, 0.8904]], "relaxed_in": "r²SCAN", "starting_structure": "a guess, made by putting other elements into another crystal's structure, and relaxing or resizing it with learned potentials"}, "ground_state": {"method": "r²SCAN", "program": "dft", "energy_above_hull_meV_per_atom": 0, "magnetic_order": "antiferromagnetic"}, "notes_on_the_results": {"notes": ["It was stopped before it finished.", "The remaining notes are on the crystal's structure and ground state.", "The ground state's band edges weren't searched for again with spin–orbit coupling, so its gap with that may be too wide.", "Without a U, the gap in r²SCAN of a compound with moments on an open d shell can be several times too narrow."]}, "run_times": {"this_calculation": ["HSE06 single point (38 atoms, 3×3×3 k-mesh, spin-polarised): 13 min on 16 vCPUs (AMD EPYC).", "HSE06 DFPT permittivity and Born charges with their ground state, unfinished (38 atoms, 3×3×3 k-mesh, spin-polarised): 10 h on 32 vCPUs (AMD EPYC).", "Together these used 324 vCPU-hours."]}}